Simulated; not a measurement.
{"series": "Reactions of SnH2Cl2 in the gas: exchange at Sn–Cl", "what_changes": "the other molecule", "about": "These values are gathered from the members' own records, and the series may have further members that aren't given here. A pair of members is compared in the methods that have both. The methods disagree on it if two put it in opposite orders, each by more than any stated margin, and it's otherwise too close to tell if one is within that margin. Signs are counted likewise. A percentage is null where the mean size is within the margin. Agreement between methods doesn't show that they're right.", "quantities": [{"quantity": "the reaction's enthalpy at 298 K, in kJ/mol", "methods_and_checks": ["Single points in def2-TZVPD in PySCF, on ωB97X-D3(BJ) structures (or in a few cases ωB97X-V's) that the learned potential OrbMol-v2 proposed, with harmonic thermal terms. Each is one reaction of free molecules in the gas, which was listed by rule, and the pair may react faster in another way. Against measurements on small molecules, ωB97M-V missed three of our five marks. Its reaction enthalpies are off by 7 kJ/mol on average (8%) in 27 cases with no transition metal, which passed, and by 20 (24%) in 14 with one, which missed. Its 16 rates of abstraction are off threefold on average, which passed. Its 12 other rates are off twentyfold, and their changes between like cases by 106%, which missed. The worst are its only two of transition metals: Ti(NMe2)4 with NH3 is ten million times too slow, for no known reason, and Fe(CO)4 with H2, which changes spin, 20,000 times too fast. Its 20 activation energies are off by 7 kJ/mol (42%), which missed. In that order CCSD(T), which lacks that Ti case, is off by 6%, 16%, elevenfold, eightfold and 21%. Four more cases have no calculated rate. Nearly all the rates are of silanes and germanes, and none is of Mo, W, Ru, Rh or Ir, nor of an exchange between centres, a silylation, an addition to an oxo or a transfer of O."], "members": [{"member": "SnH2Cl2 + AlH3 → SnH3Cl + AlH2Cl", "note": "Its own record has doubts.", "ωB97M-V": -80.6, "PW6B95-D3(BJ)": -78.5, "PBE0-D3(BJ)": -79.2, "r²SCAN-D4": -81.4}, {"member": "SnH2Cl2 + BH3 → SnH3Cl + BH2Cl", "note": "Its own record has doubts.", "ωB97M-V": -16.3, "PW6B95-D3(BJ)": -16.8, "PBE0-D3(BJ)": -18.9, "r²SCAN-D4": -17.4}, {"member": "SnH2Cl2 + H2 → SnH3Cl + HCl", "ωB97M-V": 70.2, "PW6B95-D3(BJ)": 74.8, "PBE0-D3(BJ)": 70.4, "r²SCAN-D4": 77.6}, {"member": "SnH2Cl2 + SiH4 → SnH3Cl + SiH3Cl", "ωB97M-V": -4.3, "PW6B95-D3(BJ)": -1.3, "PBE0-D3(BJ)": -2.8, "r²SCAN-D4": -1.3}], "agreement": {"margin": 4.0, "all methods": {"on_each_member's_sign": {"agree": 3, "disagree": 0, "too_close_to_tell": 1}, "on_each_pair's_order": {"agree": 6, "disagree": 0}}, "PW6B95-D3(BJ) against ωB97M-V": {"on_each_member's_sign": {"agree": 3, "disagree": 0, "too_close_to_tell": 1}, "on_each_pair's_order": {"agree": 6, "disagree": 0}, "mean_difference": 2.3, "mean_absolute_difference_as_percent_of_the_mean_size": 6.0, "mean_absolute_difference_in_changes_between_members_as_percent_of_their_mean_size": 3.5}, "PBE0-D3(BJ) against ωB97M-V": {"on_each_member's_sign": {"agree": 3, "disagree": 0, "too_close_to_tell": 1}, "on_each_pair's_order": {"agree": 6, "disagree": 0}, "mean_difference": 0.125, "mean_absolute_difference_as_percent_of_the_mean_size": 3.3, "mean_absolute_difference_in_changes_between_members_as_percent_of_their_mean_size": 2.9}, "r²SCAN-D4 against ωB97M-V": {"on_each_member's_sign": {"agree": 3, "disagree": 0, "too_close_to_tell": 1}, "on_each_pair's_order": {"agree": 6, "disagree": 0}, "mean_difference": 2.12, "mean_absolute_difference_as_percent_of_the_mean_size": 7.2, "mean_absolute_difference_in_changes_between_members_as_percent_of_their_mean_size": 6.3}}}, {"quantity": "the enthalpy of the fastest path's highest saddle over the free reactants at 298 K, in kJ/mol", "methods_and_checks": ["Single points in def2-TZVPD in PySCF, on ωB97X-D3(BJ) structures (or in a few cases ωB97X-V's) that the learned potential OrbMol-v2 proposed, with harmonic thermal terms. Each is one reaction of free molecules in the gas, which was listed by rule, and the pair may react faster in another way. Against measurements on small molecules, ωB97M-V missed three of our five marks. Its reaction enthalpies are off by 7 kJ/mol on average (8%) in 27 cases with no transition metal, which passed, and by 20 (24%) in 14 with one, which missed. Its 16 rates of abstraction are off threefold on average, which passed. Its 12 other rates are off twentyfold, and their changes between like cases by 106%, which missed. The worst are its only two of transition metals: Ti(NMe2)4 with NH3 is ten million times too slow, for no known reason, and Fe(CO)4 with H2, which changes spin, 20,000 times too fast. Its 20 activation energies are off by 7 kJ/mol (42%), which missed. In that order CCSD(T), which lacks that Ti case, is off by 6%, 16%, elevenfold, eightfold and 21%. Four more cases have no calculated rate. Nearly all the rates are of silanes and germanes, and none is of Mo, W, Ru, Rh or Ir, nor of an exchange between centres, a silylation, an addition to an oxo or a transfer of O."], "members": [{"member": "SnH2Cl2 + AlH3 → SnH3Cl + AlH2Cl", "note": "Its own record has doubts.", "ωB97M-V": -48.6, "PW6B95-D3(BJ)": -57.5, "PBE0-D3(BJ)": -59.5, "r²SCAN-D4": -63.0}, {"member": "SnH2Cl2 + BH3 → SnH3Cl + BH2Cl", "note": "Its own record has doubts.", "ωB97M-V": 0.8, "PW6B95-D3(BJ)": -10.2, "PBE0-D3(BJ)": -16.2, "r²SCAN-D4": -14.6}, {"member": "SnH2Cl2 + H2 → SnH3Cl + HCl", "ωB97M-V": 175.6, "PW6B95-D3(BJ)": 170.1, "PBE0-D3(BJ)": 157.5, "r²SCAN-D4": 156.2}, {"member": "SnH2Cl2 + SiH4 → SnH3Cl + SiH3Cl", "ωB97M-V": 134.5, "PW6B95-D3(BJ)": 125.5, "PBE0-D3(BJ)": 121.0, "r²SCAN-D4": 122.0}], "agreement": {"margin": 4.0, "all methods": {"on_each_member's_sign": {"agree": 3, "disagree": 0, "too_close_to_tell": 1}, "on_each_pair's_order": {"agree": 6, "disagree": 0}}, "PW6B95-D3(BJ) against ωB97M-V": {"on_each_member's_sign": {"agree": 3, "disagree": 0, "too_close_to_tell": 1}, "on_each_pair's_order": {"agree": 6, "disagree": 0}, "mean_difference": -8.6, "mean_absolute_difference_as_percent_of_the_mean_size": 9.6, "mean_absolute_difference_in_changes_between_members_as_percent_of_their_mean_size": 2.1}, "PBE0-D3(BJ) against ωB97M-V": {"on_each_member's_sign": {"agree": 3, "disagree": 0, "too_close_to_tell": 1}, "on_each_pair's_order": {"agree": 6, "disagree": 0}, "mean_difference": -14.9, "mean_absolute_difference_as_percent_of_the_mean_size": 16.6, "mean_absolute_difference_in_changes_between_members_as_percent_of_their_mean_size": 3.1}, "r²SCAN-D4 against ωB97M-V": {"on_each_member's_sign": {"agree": 3, "disagree": 0, "too_close_to_tell": 1}, "on_each_pair's_order": {"agree": 6, "disagree": 0}, "mean_difference": -15.4, "mean_absolute_difference_as_percent_of_the_mean_size": 17.2, "mean_absolute_difference_in_changes_between_members_as_percent_of_their_mean_size": 2.7}}}]}